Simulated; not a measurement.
{"series": "Wet etching by HF₂⁻, with 6 further water molecules: MH₂ with two M′H₃ groups, one of which leaves", "what_changes": "the elements M and M′", "about": "These values are gathered from the members' own records, and the series may have further members that aren't given here. A pair of members is compared in the methods that have both. The methods disagree on it if two put it in opposite orders, each by more than any stated margin, and it's otherwise too close to tell if one is within that margin. Signs are counted likewise. A percentage is null where the mean size is within the margin. Agreement between methods doesn't show that they're right.", "quantities": [{"quantity": "the free-energy barrier at 25 °C, in kJ/mol, as the largest rise from the separate reactants, their complex or an intermediate", "methods_and_checks": ["Each cluster is a free molecule, whose name gives the bond that breaks after a dash, or as atoms 1 and 2 of its SMILES, and one step's rate isn't a film's etch rate. The functionals' values are def2-TZVPD single points by PySCF 2.15.1, in SMD water unless another continuum is named, on B3LYP-D4's structures, which a learned potential proposed, and with B3LYP-D4's vibrations. Any CCSD(T) is Psi4 1.11's DLPNO, with MP2's correction to the basis limit and ωB97M-V's solvation. The separate reactants are the cluster alone, and the etchant with its waters, each at 1 mol/L but for water, which is pure. Every method's barrier is along the path whose top is the lowest found by ωB97M-V, though it may start from a minimum beside that path, and every method's highest free energy is on that same path, which needn't be the lowest by the other methods. These calculations missed their check against measurements. ωB97M-V's barriers are 13 kJ/mol (17%) off on average for molecules in water, and order 49 of 53 clearly different pairs rightly, but its differences are about as far off as the measured ones are large. Against films' etch rates it's 27 kJ/mol (30%) off for Si, Ge and their compounds, and 44 (54%) too low for metals' oxides. It orders only 24 of 35 clear pairs of films rightly, and wrongly makes nitride faster than silica in dilute HF, and Ge slower than Si in H₂O₂."], "members": [{"member": "SiH₂(SiH₃)–SiH₃", "note": "Associative. Its record lists a doubt.", "ωB97M-V": 111.5, "PBE0-D3(BJ)": 118.3, "r²SCAN-D4": 119.6, "LC-ωPBE-D3(BJ)": 128.3, "ωB97M-V in C-PCM": 112.4}, {"member": "SiH₂(GeH₃)–GeH₃", "note": "Associative. Its record lists a doubt.", "ωB97M-V": 86.7, "PBE0-D3(BJ)": 93.5, "r²SCAN-D4": 90.2, "LC-ωPBE-D3(BJ)": 106.0, "ωB97M-V in C-PCM": 92.0}, {"member": "GeH₂(SiH₃)–SiH₃", "note": "Direct.", "ωB97M-V": 161.5, "PBE0-D3(BJ)": 166.0, "r²SCAN-D4": 161.7, "LC-ωPBE-D3(BJ)": 171.1, "ωB97M-V in C-PCM": 168.4}, {"member": "GeH₂(GeH₃)–GeH₃", "note": "Direct. Its record lists a doubt.", "ωB97M-V": 153.0, "PBE0-D3(BJ)": 155.9, "r²SCAN-D4": 153.9, "LC-ωPBE-D3(BJ)": 166.5, "ωB97M-V in C-PCM": 168.2}], "agreement": {"margin": 4.0, "all methods": {"on_each_member's_sign": {"agree": 4, "disagree": 0}, "on_each_pair's_order": {"agree": 5, "disagree": 0, "too_close_to_tell": 1}}, "PBE0-D3(BJ) against ωB97M-V": {"on_each_member's_sign": {"agree": 4, "disagree": 0}, "on_each_pair's_order": {"agree": 6, "disagree": 0}, "mean_difference": 5.25, "mean_absolute_difference_as_percent_of_the_mean_size": 4.1, "mean_absolute_difference_in_changes_between_members_as_percent_of_their_mean_size": 5.3}, "r²SCAN-D4 against ωB97M-V": {"on_each_member's_sign": {"agree": 4, "disagree": 0}, "on_each_pair's_order": {"agree": 6, "disagree": 0}, "mean_difference": 3.17, "mean_absolute_difference_as_percent_of_the_mean_size": 2.5, "mean_absolute_difference_in_changes_between_members_as_percent_of_their_mean_size": 9.9}, "LC-ωPBE-D3(BJ) against ωB97M-V": {"on_each_member's_sign": {"agree": 4, "disagree": 0}, "on_each_pair's_order": {"agree": 6, "disagree": 0}, "mean_difference": 14.8, "mean_absolute_difference_as_percent_of_the_mean_size": 11.5, "mean_absolute_difference_in_changes_between_members_as_percent_of_their_mean_size": 12.2}, "ωB97M-V in C-PCM against ωB97M-V": {"on_each_member's_sign": {"agree": 4, "disagree": 0}, "on_each_pair's_order": {"agree": 5, "disagree": 0, "too_close_to_tell": 1}, "mean_difference": 7.07, "mean_absolute_difference_as_percent_of_the_mean_size": 5.5, "mean_absolute_difference_in_changes_between_members_as_percent_of_their_mean_size": 16.7}}}, {"quantity": "the path's highest free energy above the separate reactants at 25 °C, in kJ/mol", "methods_and_checks": ["Each cluster is a free molecule, whose name gives the bond that breaks after a dash, or as atoms 1 and 2 of its SMILES, and one step's rate isn't a film's etch rate. The functionals' values are def2-TZVPD single points by PySCF 2.15.1, in SMD water unless another continuum is named, on B3LYP-D4's structures, which a learned potential proposed, and with B3LYP-D4's vibrations. Any CCSD(T) is Psi4 1.11's DLPNO, with MP2's correction to the basis limit and ωB97M-V's solvation. The separate reactants are the cluster alone, and the etchant with its waters, each at 1 mol/L but for water, which is pure. Every method's barrier is along the path whose top is the lowest found by ωB97M-V, though it may start from a minimum beside that path, and every method's highest free energy is on that same path, which needn't be the lowest by the other methods. These calculations missed their check against measurements. ωB97M-V's barriers are 13 kJ/mol (17%) off on average for molecules in water, and order 49 of 53 clearly different pairs rightly, but its differences are about as far off as the measured ones are large. Against films' etch rates it's 27 kJ/mol (30%) off for Si, Ge and their compounds, and 44 (54%) too low for metals' oxides. It orders only 24 of 35 clear pairs of films rightly, and wrongly makes nitride faster than silica in dilute HF, and Ge slower than Si in H₂O₂."], "members": [{"member": "SiH₂(SiH₃)–SiH₃", "ωB97M-V": 111.5, "PBE0-D3(BJ)": 118.3, "r²SCAN-D4": 119.6, "LC-ωPBE-D3(BJ)": 128.3, "ωB97M-V in C-PCM": 112.4}, {"member": "SiH₂(GeH₃)–GeH₃", "ωB97M-V": 86.7, "PBE0-D3(BJ)": 93.5, "r²SCAN-D4": 90.2, "LC-ωPBE-D3(BJ)": 106.0, "ωB97M-V in C-PCM": 92.0}, {"member": "GeH₂(SiH₃)–SiH₃", "ωB97M-V": 161.5, "PBE0-D3(BJ)": 166.0, "r²SCAN-D4": 161.7, "LC-ωPBE-D3(BJ)": 171.1, "ωB97M-V in C-PCM": 168.4}, {"member": "GeH₂(GeH₃)–GeH₃", "ωB97M-V": 153.0, "PBE0-D3(BJ)": 155.9, "r²SCAN-D4": 153.9, "LC-ωPBE-D3(BJ)": 166.5, "ωB97M-V in C-PCM": 168.2}], "agreement": {"margin": 4.0, "all methods": {"on_each_member's_sign": {"agree": 4, "disagree": 0}, "on_each_pair's_order": {"agree": 5, "disagree": 0, "too_close_to_tell": 1}}, "PBE0-D3(BJ) against ωB97M-V": {"on_each_member's_sign": {"agree": 4, "disagree": 0}, "on_each_pair's_order": {"agree": 6, "disagree": 0}, "mean_difference": 5.25, "mean_absolute_difference_as_percent_of_the_mean_size": 4.1, "mean_absolute_difference_in_changes_between_members_as_percent_of_their_mean_size": 5.3}, "r²SCAN-D4 against ωB97M-V": {"on_each_member's_sign": {"agree": 4, "disagree": 0}, "on_each_pair's_order": {"agree": 6, "disagree": 0}, "mean_difference": 3.17, "mean_absolute_difference_as_percent_of_the_mean_size": 2.5, "mean_absolute_difference_in_changes_between_members_as_percent_of_their_mean_size": 9.9}, "LC-ωPBE-D3(BJ) against ωB97M-V": {"on_each_member's_sign": {"agree": 4, "disagree": 0}, "on_each_pair's_order": {"agree": 6, "disagree": 0}, "mean_difference": 14.8, "mean_absolute_difference_as_percent_of_the_mean_size": 11.5, "mean_absolute_difference_in_changes_between_members_as_percent_of_their_mean_size": 12.2}, "ωB97M-V in C-PCM against ωB97M-V": {"on_each_member's_sign": {"agree": 4, "disagree": 0}, "on_each_pair's_order": {"agree": 5, "disagree": 0, "too_close_to_tell": 1}, "mean_difference": 7.07, "mean_absolute_difference_as_percent_of_the_mean_size": 5.5, "mean_absolute_difference_in_changes_between_members_as_percent_of_their_mean_size": 16.7}}}]}